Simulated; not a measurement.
{"formula": "HgIr2S4", "space_group": "Fd-3m", "property": "lattice thermal conductivity", "of": {"temperature_K": 300}, "method": {"name": "the phonons' Boltzmann equation with three-phonon, four-phonon and isotope scattering, and wave-like tunnelling between branches, on forces from r²SCAN", "program": "The DFT code, phono3py 4.13 and FourPhonon 1.3, with our own scripts for the force constants", "known_error": "In our test of r²SCAN near 300 K on 44 crystals that are bonded in three dimensions, it lay typically 13% above single crystals' measured values and 50% above polycrystals', and one in ten was off by a factor of 2."}, "notes": ["The crystal is taken as perfectly ordered, and any mixing of its elements on one kind of site, as in a solid solution, would usually lower the conductivity, and greatly if their masses differ widely.", "The conductivity is a mean over directions, for the perfect lattice as it is at 0 K, whether or not that survives to this temperature.", "The force constants were fitted to the forces in 44 randomly displaced supercells, with Born charges found by perturbation theory with r²SCAN.", "The strongest bonds set the cubic forces' share, which says little of a loosely held atom.", "The carriers' medians are weighted by the heat that each mode carries, and that of the free path needn't be the product of the other two. These medians follow whichever modes still carry the heat, so more scattering can raise them.", "Branches are counted from the lowest at each wavevector.", "The phonons' mesh has 729 wavevectors, and a listed mode's share of the heat is that of all its equivalent wavevectors together. The modes nearest Γ also stand for the longer waves that the mesh misses, so their shares, and those of the lowest frequencies, depend on the mesh.", "Tunnelling between branches is in the conductivity, and is left out of the shares of the heat and of the medians.", "Wavevectors q are in the reciprocal axes of the conventional cell.", "The values leave out spin–orbit coupling."], "caution": "The crystal's structure or ground state is in some doubt; see the notes after the results.", "structure": {"origin_choice": 2, "cell": {"a": 10.242}, "sites": [["Hg", "8a", 0.125, 0.125, 0.125], ["Ir", "16d", 0.5, 0.5, 0.5], ["S", "32e", 0.2691, 0.2691, 0.2691]], "relaxed_in": "r²SCAN", "starting_structure": "a guess, made by putting other elements into a structure that a learned potential had relaxed, and scaling its cell"}, "values": {"conductivity_W_per_m_K": 7.0, "isotopically_pure_conductivity_W_per_m_K": 7.0, "conductivity_in_100_nm_grains_W_per_m_K": 3.9, "frequency_below_which_heat_is_carried_in_100_nm_grains_cm-1": {"50%": 89, "90%": 164}, "percent_of_heat_by_the_lowest_three_branches_in_100_nm_grains": 36, "lattice_thermal_diffusivity_mm2_per_s": 3.7, "isochoric_heat_capacity_MJ_per_m3_K": 1.9, "heat_carriers": {"median_free_path_nm": 67, "median_speed_km_per_s": 2.1, "median_lifetime_ps": 37, "percent_of_heat_capacity_that_carries_half_the_heat": 1.0}, "frequency_below_which_heat_is_carried_cm-1": {"50%": 39, "90%": 156}, "percent_of_heat_by_frequency_cm-1": {"0 to 20": 18, "20 to 40": 32, "40 to 60": 9, "60 to 80": 2, "80 to 100": 14, "100 to 120": 4, "120 to 140": 3, "140 to 160": 10, "160 to 180": 4, "over 180": 3}, "percent_of_heat_by_branch": {"1": 24, "2": 22, "3": 13, "4": 0, "5": 0, "6": 0, "7 to 42": 41}, "modes_that_carry_the_most_heat": [{"branch": 3, "at": "q = (1/9, 1/9, 1/9)", "equivalent_wavevectors": 8, "frequency_cm-1": 28, "speed_km_per_s": 4.3, "lifetime_ps": 72, "percent_of_heat": 6.0}, {"branch": 2, "at": "q = (1/9, 1/9, 1/9)", "equivalent_wavevectors": 8, "frequency_cm-1": 13, "speed_km_per_s": 2.1, "lifetime_ps": 280, "percent_of_heat": 5.7}, {"branch": 1, "at": "q = (1/9, 1/9, 1/9)", "equivalent_wavevectors": 8, "frequency_cm-1": 13, "speed_km_per_s": 2.1, "lifetime_ps": 280, "percent_of_heat": 5.7}, {"branch": 1, "at": "q = (1/3, 1/9, 1/9)", "equivalent_wavevectors": 24, "frequency_cm-1": 27, "speed_km_per_s": 2.2, "lifetime_ps": 76, "percent_of_heat": 3.7}, {"branch": 1, "at": "q = (2/9, 0, 0)", "equivalent_wavevectors": 6, "frequency_cm-1": 18, "speed_km_per_s": 2.4, "lifetime_ps": 180, "percent_of_heat": 3.3}, {"branch": 2, "at": "q = (2/9, 0, 0)", "equivalent_wavevectors": 6, "frequency_cm-1": 18, "speed_km_per_s": 2.4, "lifetime_ps": 180, "percent_of_heat": 3.3}, {"branch": 2, "at": "q = (1/3, 1/9, 1/9)", "equivalent_wavevectors": 24, "frequency_cm-1": 27, "speed_km_per_s": 2.1, "lifetime_ps": 73, "percent_of_heat": 3.1}, {"branch": 3, "at": "q = (2/9, 0, 0)", "equivalent_wavevectors": 6, "frequency_cm-1": 31, "speed_km_per_s": 4.1, "lifetime_ps": 55, "percent_of_heat": 2.9}], "heat_capacity_weighted_anharmonic_linewidth_percent_of_frequency": 1.2, "cubic_forces_at_classical_thermal_displacements_percent_of_harmonic": 13, "four_phonon_percent_of_heat_carrying_phonons_scattering": 9, "tunnelling_percent_of_conductivity": 3}, "ground_state": {"method": "r²SCAN", "program": "dft", "energy_above_hull_meV_per_atom": 0, "magnetic_order": "none"}, "notes_on_the_results": {"notes": ["The conductivity would be 12% higher without four-phonon scattering, and 1% higher in the relaxation-time approximation.", "Our own correction for the longest sound waves, which phono3py's mesh samples poorly, gives 13% of the conductivity.", "The grains' walls are taken to scatter every phonon. The conductivity in grains includes 0.19 W/(m K) of tunnelling, which was calculated again with the walls' scattering added to the modes' widths.", "Tunnelling isn't calculated again for the mean values without four-phonon scattering and with one isotope of each element, but is held at 0.21 W/(m K).", "By the fitted force constants, the lowest optical mode at Γ is 60 cm⁻¹, with 98% of its kinetic energy on Hg; and the lowest mode of the waves that double the cell, at L, is 46 cm⁻¹, moving the atoms mostly across the wavevector, with 62% of its kinetic energy on Hg, 27% on Ir and 11% on S. A mode can be low because its atoms are heavy, so these shares needn't show which atom is held most loosely.", "A separate calculation of its harmonic spectrum, by frozen waves, found no imaginary mode at its own wavevectors.", "The remaining notes are on the crystal's structure and ground state.", "Without spin–orbit coupling, a narrow gap in r²SCAN of a compound of Sb, Te, Hg or Tl can be too wide as well as too narrow."]}, "run_times": {"this_property": ["Drawing of randomly displaced supercells: 1 s on 4 vCPUs (Intel Xeon).", "r²SCAN single point, 48 runs: from 9 s (42 atoms, 9 k-points) to 48 s (70 atoms, 12 k-points) on 16 vCPUs (Intel Xeon), summing to 20 min.", "r²SCAN DFPT permittivity and Born charges with their ground state (14 atoms, 5×5×5 k-mesh, further k-points of its own for the field's response): 27 s on 16 vCPUs (Intel Xeon).", "phono3py and FourPhonon, phonon Boltzmann transport with three-phonon scattering and randomly sampled four-phonon processes, after a fit of force constants to given forces (14 atoms, 729 three-phonon q-points): 87 s on 16 vCPUs (Intel Xeon).", "Together these used 5.9 vCPU-hours."]}}